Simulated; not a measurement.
{"series": "Crystals of F and Ni", "what_changes": "the composition, and with it the structure", "about": "These values are gathered from the members' own records, and the series may have further members that aren't given here. A pair of members is compared in the methods that have both. The methods disagree on it if two put it in opposite orders, each by more than any stated margin, and it's otherwise too close to tell if one is within that margin. Signs are counted likewise. A percentage is null where the mean size is within the margin. Agreement between methods doesn't show that they're right.", "quantities": [{"quantity": "the static energy of formation from the elements, in eV an atom", "methods_and_checks": ["Plane-wave PAW DFT, with no Hubbard U or spin–orbit coupling. rev-vdW-DF2 made the structures, and the other functionals are single points on those. Each energy had a search for lower electronic states, and is extrapolated to no smearing. optB88-vdW is close kin to rev-vdW-DF2, so their agreement shows little, and RPBE has no dispersion, which leaves layered and molecular crystals strained or unbound. F is counted from the free molecule. This sort of solid hasn't been checked against measurements here."], "members": [{"member": "NiF3 in R-3 (148)", "rev-vdW-DF2": -1.669, "r²SCAN+rVV10": -1.993, "optB88-vdW": -1.76, "RPBE": -1.474}, {"member": "NiF2 in P4_2/mnm (136)", "rev-vdW-DF2": -1.773, "r²SCAN+rVV10": -2.31, "optB88-vdW": -1.891, "RPBE": -1.645}], "agreement": {"margin": 0.01, "all methods": {"on_each_member's_sign": {"agree": 2, "disagree": 0}, "on_each_pair's_order": {"agree": 1, "disagree": 0}}, "r²SCAN+rVV10 against rev-vdW-DF2": {"on_each_member's_sign": {"agree": 2, "disagree": 0}, "on_each_pair's_order": {"agree": 1, "disagree": 0}, "mean_difference": -0.431, "mean_absolute_difference_as_percent_of_the_mean_size": 25.0, "mean_absolute_difference_in_changes_between_members_as_percent_of_their_mean_size": 204.8}, "optB88-vdW against rev-vdW-DF2": {"on_each_member's_sign": {"agree": 2, "disagree": 0}, "on_each_pair's_order": {"agree": 1, "disagree": 0}, "mean_difference": -0.105, "mean_absolute_difference_as_percent_of_the_mean_size": 6.1, "mean_absolute_difference_in_changes_between_members_as_percent_of_their_mean_size": 26.0}, "RPBE against rev-vdW-DF2": {"on_each_member's_sign": {"agree": 2, "disagree": 0}, "on_each_pair's_order": {"agree": 1, "disagree": 0}, "mean_difference": 0.161, "mean_absolute_difference_as_percent_of_the_mean_size": 9.4, "mean_absolute_difference_in_changes_between_members_as_percent_of_their_mean_size": 64.4}}}]}